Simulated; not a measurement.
{"material": "Im-3m Fe(110) on P-3m1 SbTe(0001)", "family": "metals on semiconductors and insulators", "design": {"substrate": "SbTe", "film": "Fe", "fit": 1}, "method": "Our DFT code. r²SCAN+rVV10 with PAW at 480 eV and a dipole correction, on two stoichiometric slabs that meet at one interface, in vacuum. A metal's slab is about 12 Å thick, and another's about 18 to 22 Å, or less in the densest crystals. The learned potential PET-MAD, with D3, thins the strained film, relaxes each slab's far face, and searches the placings of a few stored endings. It moves a magnetic metal, and some other magnets, only as a whole, and those thin as a usual metal does. For up to three pairs of endings, DFT then relaxes up to 6 Å on each side of the interface, with the rest of the film rigid, and the same atoms of each slab alone. The values are those of the pair with the highest work of separation less the cost of its two cuts, which is the potential's less what the bare slabs gain in DFT. Band edges are the unstrained bulk crystals' in HSE06, plus spin–orbit shifts from r²SCAN in VASP where an element is as heavy as Cu (in a magnet, only with Se, Br, Te or I). They are lined up by the atoms' potentials in each slab's middle, and followed to the interface along any field there. Where a metal's carriers enter r²SCAN's own bands, they are read just behind the relaxed atoms. The crystals were relaxed once beforehand in VASP's r²SCAN+rVV10, and PET-MAD ranked their faces.", "check_against_measurements": {"summary": "The barriers were compared with published measurements on 249 pairs, whatever face was measured and with a pair's two barriers related by its measured gap, and were 0.45 eV off for electrons and 0.53 for holes (root mean square), with the largest misses on wide gaps. Their differences between two substrates under one metal beat predicting none, though for electrons only narrowly without the gaps of over 5 eV, but those between two metals on one substrate didn't: they were 0.44 eV off against 0.38, though 70% of those measured at 0.2 eV or more had the right sign. The works were compared with those of 62 pairs, mostly from liquid drops on ceramics or glass and then raised by 28% (the median by which the solid metals' calculated surface energies exceed their liquids' measured surface tensions), and were 0.76 J/m² too high on average, most of all on nitrides, SiC and diamond, and their differences were worse than predicting none (1.04 against 0.54 J/m²). The dipole is unchecked. Where two metals' barriers were calculated to differ by 0.65 eV or more, the measured difference was typically a third of that, so a ranking of metals is the calculation's, and may not hold in real contacts. The 25 electron barriers that were calculated at 0.6 eV or less, with 1.5 eV or more for holes, were 0.5 eV too low on average. About a fifth of the library was added after this comparison: most of its magnets, ordered alloys and semimetals, every crystal of over 24 atoms, and those with Pr, Nd or a noble gas. Eleven electron barriers with those metals, seven of them Cr's, were then 0.77 eV off, or 0.43 without Cr on BN, which was 2.2 eV too low. Three more were stopped unfinished.", "properties": {"electron barrier": {"bar": "missed, with an error in a change of substrate of 0.63 eV, against a bar of 0.40 and 1.31 for predicting no change", "least_change_taken_as_resolved": "0.65 eV"}, "hole barrier": {"bar": "missed, with an error in a change of substrate of 0.80 eV, against a bar of 0.40 and 1.71 for predicting no change", "least_change_taken_as_resolved": "0.8 eV"}}, "failed": {"a barrier's change between two metals on one substrate": "an error of 0.44 eV, against a bar of 0.40 and 0.38 for predicting no change", "work of separation": "an error in a change of 1.04 J/m², against a bar of 0.45 and 0.54 for predicting no change"}}, "known_limit": "Against measurements of liquid metals on crystals with a gap, this method's works of separation did worse than predicting no change. They are those of ideal, clean faces, and can be many times the measured ones, above all on diamond, SiC and nitrides.", "no_result": "The band edges of bulk SbTe couldn't be calculated, so no DFT was run on the interface. The electrons did not reach self-consistency.", "run_times": ["structure search with the learned potential PET-MAD and D3 (114 atoms): 157 s on 16 vCPUs (Intel Xeon).", "r²SCAN+rVV10 potentials and edges of a bulk crystal in our DFT code (12 atoms): 6 s on 16 vCPUs (AMD EPYC).", "HSE06 band edges of a bulk crystal in our DFT code (12 atoms): 38 s on 16 vCPUs (AMD EPYC).", "a step, with no result: 763 s on 16 vCPUs (AMD EPYC)."]}